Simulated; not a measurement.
{"subject": "Segregation of Mo to the (10-11)[1-210] symmetric tilt boundary of Ru (hcp)", "series": ["Guests at the (10-11)[1-210] symmetric tilt boundary of Ru (hcp), in which the guest changes", "Mo at the grain boundaries of Ru (hcp), in which the boundary changes", "Mo at the (10-11)[1-210] symmetric tilt boundary of hcp metals, in which the host changes"], "method": "Plane-wave PAW r²SCAN, at a cutoff of 450 eV, with no spin–orbit coupling, zero-point energy or entropy. The periodic cell has 140 sites and one guest for every 0.66 nm² of the boundary, 8.3 Å from its images. Its size is fixed, and its second boundary, whose atoms are held, is 14.4 Å away. The learned potential PET-MAD proposed forms at the boundary from 19 starts. r²SCAN relaxed 4 of those forms, mostly the likeliest to be lowest. The perfect crystal, in a cell of 96 sites, was searched likewise. The starts had the guest both on sites and in holes, and an atom that it replaces goes to the perfect crystal. A guest beside a vacancy wasn't tried, and a large one may lie lower there. Relaxations ran to 0.015 eV/Å, looser than the program's default, on 6 k-points with a Gaussian smearing of 0.25 eV. Each energy is a single point on 29 k-points, at a smearing of 0.15 eV, with a search for lower electronic states, extrapolated to no smearing. In those the program solves a few k-points and interpolates to the rest, which isn't its default, and the search's trials take a coarser mesh. The other cells' meshes are about as dense. The other methods are such single points on r²SCAN's lowest structures, scaled to their own volume of Ru: PBEsol (360 eV, lengths × 0.9954) and RPBE (360 eV, lengths × 1.0116). Neighbours are an element's atoms up to 1.25 times as far as its nearest. A segregation energy is a form's energy less that of the guest's lowest form in the perfect crystal, so a negative one means that the boundary binds it. Whether the guest would dissolve or precipitate isn't tested.", "known_errors": "In our tests on 14 cases in metals, twice the area moved the lowest segregation energy by 0.04 eV on average (6% of the mean size, and at most 0.20 eV), and the change in the work of separation by 0.05 eV on average (5% of the mean size, and at most 0.39 eV). Harder searches on other potentials found a form over 0.05 eV lower, in the bulk or at the boundary, in none of 40 random cases, and on the faces in 1 of 40.", "lab_check": "This sort missed its lab check, of segregation energies in metals. Differences between guests' enthalpies in one metal were off by 0.43 eV, or 139% of their measured size. The median of three of our higher-energy boundaries stood for a polycrystal. Ours is the lowest site's energy at 0 K, while a measurement is made hot, and averages over many sites.", "clean_boundary": {"method": "r²SCAN", "crystal": "hcp", "disorientation_deg": 57.59, "energy_J_m2": 0.591, "excess_volume_A": 0.06, "work_of_separation_J_m2": 5.73, "roomiest_hole_radius_A": 1.89, "roomiest_hole_radius_in_the_bulk_A": 1.89, "repeat_in_coincidence_cells": 1, "found_by": "A search of 1,969 trials on interatomic potentials, ranked by the learned PET-MAD, varied the grains' slide, the boundary's number of atoms and its repeat, at the crystal's composition. r²SCAN relaxed the lowest candidates, and this is the lowest of those that ended soundly, or the simplest that ties with it."}, "in_the_perfect_crystal": [{"form": "in place of Ru", "r²SCAN": {"site_without_the_guest": {"neighbours": "12 Ru at a mean 2.67 Å", "Voronoi_volume_A3": 13.5}, "guest_to_neighbours_A": {"Ru": [2.65, 2.65, 2.65, 2.65, 2.65, 2.65, 2.72, 2.72, 2.72, 2.72, 2.72, 2.72]}, "guest_Voronoi_volume_A3": 13.7, "largest_move_of_the_host_A": 0.02, "guest_Bader_charge_e": 0.85}}], "at_the_boundary": [{"form": "in place of Ru, on the plane (the roomiest site)", "such_places_per_nm2": 7.6, "r²SCAN": {"site_without_the_guest": {"neighbours": "13 Ru at a mean 2.75 Å", "Voronoi_volume_A3": 14.1}, "guest_to_neighbours_A": {"Ru": [2.62, 2.62, 2.63, 2.71, 2.71, 2.74, 2.74, 2.74, 2.74, 2.89, 2.89, 2.89, 2.89]}, "guest_Voronoi_volume_A3": 14.3, "largest_move_of_the_host_A": 0.03, "guest_Bader_charge_e": 0.85, "segregation_energy_eV": -0.23}}, {"form": "in place of Ru, 2.3 Å from the plane", "such_places_per_nm2": 15.21, "r²SCAN": {"site_without_the_guest": {"neighbours": "12 Ru at a mean 2.69 Å", "Voronoi_volume_A3": 13.7}, "guest_to_neighbours_A": {"Ru": [2.52, 2.6, 2.65, 2.65, 2.71, 2.71, 2.71, 2.71, 2.71, 2.72, 2.88, 2.88]}, "guest_Voronoi_volume_A3": 13.9, "largest_move_of_the_host_A": 0.03, "guest_Bader_charge_e": 0.86, "segregation_energy_eV": -0.08}}, {"form": "in place of Ru, 1.9 Å from the plane", "such_places_per_nm2": 15.21, "r²SCAN": {"site_without_the_guest": {"neighbours": "12 Ru at a mean 2.68 Å", "Voronoi_volume_A3": 13.6}, "guest_to_neighbours_A": {"Ru": [2.6, 2.63, 2.63, 2.68, 2.7, 2.7, 2.71, 2.71, 2.72, 2.72, 2.74, 2.74]}, "guest_Voronoi_volume_A3": 13.8, "largest_move_of_the_host_A": 0.03, "guest_Bader_charge_e": 0.84, "segregation_energy_eV": -0.03}}, {"form": "in place of Ru, on the plane (the tightest site)", "such_places_per_nm2": 7.6, "r²SCAN": {"site_without_the_guest": {"neighbours": "11 Ru at a mean 2.61 Å", "Voronoi_volume_A3": 13.0}, "guest_to_neighbours_A": {"Ru": [2.52, 2.52, 2.61, 2.61, 2.64, 2.64, 2.64, 2.64, 2.65, 2.72, 2.72]}, "guest_Voronoi_volume_A3": 13.2, "largest_move_of_the_host_A": 0.03, "guest_Bader_charge_e": 0.84, "segregation_energy_eV": 0.09}}], "lowest_form": {"segregation_energy_eV": {"r²SCAN": -0.23, "PBEsol": -0.24, "RPBE": -0.21}, "agreement": "The methods agree on the sign. In r²SCAN, PBEsol and RPBE the boundary binds the guest. They span 0.03 eV, or 12% of the largest."}, "cohesion": {"method": "The cell is parted at the weakest cut that was found for the clean boundary (others may be as weak) by 13 Å of vacuum, with a dipole correction, and relaxed. The change in the work of separation is the guest's energy on the faces less that in its lowest form at the boundary (Rice and Wang's measure), so a positive one strengthens it and a negative one embrittles it. This is ideal brittle parting, with no plasticity, and it matters only as far as the guest gathers there. r²SCAN relaxed 4 of the potential's forms on the faces.", "lab_check": "This sort passed its lab check, of the sign of a guest's effect on cohesion in metals. Most of those measurements are loose, and the size of the change is unchecked.", "with_the_guest_in_its_lowest_form_on_or_just_under_either_face": {"form": "in place of Ru, 2.2 Å beneath the outermost plane of a face", "r²SCAN": {"site_without_the_guest": {"neighbours": "12 Ru at a mean 2.66 Å", "Voronoi_volume_A3": 13.3}, "guest_to_neighbours_A": {"Ru": [2.51, 2.63, 2.63, 2.64, 2.64, 2.66, 2.7, 2.7, 2.71, 2.71, 2.77, 2.77]}, "guest_Voronoi_volume_A3": 13.5, "largest_move_of_the_host_A": 0.05, "guest_Bader_charge_e": 0.91, "change_in_work_function_eV": -0.02, "segregation_energy_eV": -0.29}, "change_in_work_of_separation_eV_per_guest": {"r²SCAN": -0.06, "PBEsol": -0.04, "RPBE": -0.06}, "at_this_coverage": {"r²SCAN": {"J_m2": -0.01, "percent_of_the_clean_work": -0.3}}, "agreement": "In r²SCAN and RPBE it lowers the work of separation of the boundary. In PBEsol the value is within 0.05 eV of zero. They span 0.02 eV, or 33% of the largest."}, "with_the_guest_left_where_that_cut_finds_it": {"form": "in place of Ru, 0.2 Å beneath the outermost plane of a face", "r²SCAN": {"site_without_the_guest": {"neighbours": "9 Ru at a mean 2.65 Å"}, "guest_to_neighbours_A": {"Ru": [2.62, 2.62, 2.63, 2.63, 2.64, 2.68, 2.68, 2.73, 2.73]}, "largest_move_of_the_host_A": 0.03, "guest_Bader_charge_e": 0.72, "change_in_work_function_eV": -0.01, "segregation_energy_eV": 0.14}, "change_in_work_of_separation_eV_per_guest": {"r²SCAN": 0.37, "PBEsol": 0.35, "RPBE": 0.38}, "at_this_coverage": {"r²SCAN": {"J_m2": 0.09, "percent_of_the_clean_work": 1.6}}, "agreement": "The methods agree on the sign. In r²SCAN, PBEsol and RPBE it raises the work of this parting, which isn't the easiest. They span 0.03 eV, or 8% of the largest."}}, "structure": {"about": "The lowest form at the boundary, relaxed in r²SCAN, in Å, from the guest outwards. The boundary is normal to z.", "cell": [[6.76, -4.863, 0.0], [6.76, 4.863, 0.0], [0.0, 0.0, 28.861]], "atoms": "Mo 0.00 0.00 0.00; Ru 1.35 -2.24 0.00; Ru -1.35 -2.24 0.00; Ru 0.00 2.63 0.00; Ru 2.71 0.01 0.00; Ru -2.71 0.01 0.00; Ru 1.36 1.44 1.90; Ru 1.36 1.44 -1.90; Ru -1.36 1.44 -1.90; Ru -1.36 1.44 1.90; Ru 1.35 -1.15 2.28; Ru -1.35 -1.15 -2.28; Ru 1.35 -1.15 -2.28; Ru -1.35 -1.15 2.28; Ru 2.70 2.62 0.00; Ru -2.70 2.62 0.00; Ru 0.00 -3.43 -1.89; Ru 0.00 -3.43 1.89; Ru 0.00 0.34 -3.98; Ru 0.00 0.34 3.98; Ru 0.00 3.71 -2.28; Ru 0.00 3.71 2.28; Ru 4.05 1.43 1.89; Ru 4.05 1.43 -1.89; Ru -4.06 1.43 -1.89; Ru -4.06 1.43 1.89; Ru -4.05 -1.14 -2.28; Ru 4.05 -1.14 2.27; Ru -4.05 -1.14 2.28; Ru 4.05 -1.14 -2.28; Ru 2.70 0.34 -3.98; Ru 2.70 0.34 3.98; Ru -2.70 0.34 -3.98; Ru -2.70 0.34 3.98; Ru 0.00 -2.27 -4.30; Ru 0.00 -2.27 4.30; Ru 1.35 2.60 4.31; Ru -1.35 2.60 4.31; Ru -1.35 2.60 -4.31; Ru 1.35 2.60 -4.31; Ru 5.42 0.00 0.00; Ru -5.42 0.00 0.00; Ru -2.71 -2.27 -4.31; Ru 2.71 -2.27 4.31; Ru 2.71 -2.27 -4.31; Ru -2.71 -2.27 4.31; Ru 1.35 -0.78 -6.02; Ru -1.35 -0.78 -6.02; Ru 1.35 -0.78 6.02; Ru -1.35 -0.78 6.02; Ru 0.00 1.46 -6.37; Ru 0.00 1.46 6.37; Ru 5.41 0.35 3.98; Ru 5.41 0.35 -3.98; Ru -5.41 0.35 -3.98; Ru -5.41 0.35 3.98; Ru -2.70 1.46 -6.37; Ru -2.70 1.46 6.37; Ru 2.71 1.46 6.37; Ru 2.71 1.46 -6.37; Ru 0.00 4.08 6.02; Ru 0.00 4.08 -6.02; Ru -4.06 -0.78 -6.02; Ru 4.06 -0.78 6.02; Ru 4.06 -0.78 -6.02; Ru -4.06 -0.78 6.02; Ru -1.35 -3.40 -6.37; Ru 1.35 -3.40 -6.37; Ru -1.35 -3.40 6.37; Ru 1.35 -3.40 6.37; Ru 0.00 -1.91 -8.07; Ru 0.00 -1.91 8.07; Ru -1.35 0.33 -8.42; Ru 1.35 0.33 -8.42; Ru -1.35 0.33 8.42; Ru 1.35 0.33 8.42; Ru -1.35 2.95 -8.07; Ru 1.35 2.95 -8.07; Ru -1.35 2.96 8.07; Ru 1.35 2.96 8.07; Ru -2.70 -1.91 8.07; Ru -2.70 -1.91 -8.07; Ru 2.70 -1.91 -8.07; Ru 2.70 -1.91 8.07; Ru -4.05 0.33 -8.42; Ru -4.05 0.34 8.42; Ru 4.06 0.33 -8.42; Ru 4.06 0.34 8.42; Ru 0.00 -4.53 -8.42; Ru 0.00 -4.53 8.42; Ru 0.00 1.82 -10.14; Ru 0.00 1.82 10.14; Ru 0.00 -0.79 -10.46; Ru 0.00 -0.79 10.46; Ru -2.70 1.82 -10.14; Ru 2.71 1.82 -10.14; Ru -2.70 1.82 10.14; Ru 2.71 1.82 10.14; Ru -1.35 -3.04 -10.14; Ru 1.35 -3.04 -10.14; Ru -1.35 -3.04 10.14; Ru 1.35 -3.04 10.14; Ru -2.70 -0.79 -10.46; Ru -2.70 -0.79 10.46; Ru 2.71 -0.79 -10.46; Ru 2.71 -0.79 10.46; Ru -5.41 -0.79 -10.46; Ru -5.41 -0.79 10.46; Ru 5.41 -0.79 -10.46; Ru 5.41 -0.79 10.46; Ru -1.35 0.70 -12.15; Ru 1.35 0.70 -12.15; Ru -1.35 0.69 12.15; Ru 1.35 0.69 12.15; Ru -1.35 -1.88 -12.55; Ru 1.35 -1.88 -12.55; Ru -1.35 -1.88 12.55; Ru 1.35 -1.88 12.55; Ru -4.06 0.70 -12.15; Ru 4.06 0.70 -12.15; Ru -4.06 0.69 12.16; Ru 4.06 0.69 12.16; Ru 0.00 -4.17 -12.15; Ru 0.00 -4.17 12.16; Ru 0.00 2.98 -12.55; Ru 0.00 2.98 12.55; Ru -4.05 -1.88 -12.55; Ru -4.05 -1.88 12.55; Ru 4.06 -1.88 -12.55; Ru 4.06 -1.88 12.55; Ru 0.00 -0.45 -14.43; Ru -1.35 1.79 -14.43; Ru 1.35 1.79 -14.43; Ru -2.70 -0.45 -14.43; Ru 2.71 -0.45 -14.43; Ru 0.00 -3.08 -14.43; Ru -4.05 1.79 -14.43; Ru 4.06 1.79 -14.43; Ru -5.41 -0.45 -14.43; Ru 5.41 -0.45 -14.43"}, "run_times": ["relaxations with the learned potential PET-MAD, which propose the guest's sites, 3 runs (96 to 140 atoms): 136 to 250 s each on 16 vCPUs (AMD EPYC).", "r²SCAN relaxation, 10 runs (96 to 140 atoms): 79 to 599 s each on 8 vCPUs (AMD EPYC).", "r²SCAN single point, with a search for lower electronic states, in the DFT code, 2 runs (96 atoms): 659 to 853 s each on 8 vCPUs (AMD EPYC).", "PBEsol stresses of the perfect crystal, for its lattice, in the DFT code (2 atoms): 13 s on 16 vCPUs (AMD EPYC).", "PBEsol single point, with a search for lower electronic states, in the DFT code, 2 runs (96 atoms): 295 to 467 s each on 8 vCPUs (AMD EPYC).", "RPBE stresses of the perfect crystal, for its lattice, in the DFT code (2 atoms): 13 s on 16 vCPUs (AMD EPYC).", "RPBE single point, with a search for lower electronic states, in the DFT code, 2 runs (96 atoms): 255 to 448 s each on 8 vCPUs (AMD EPYC).", "r²SCAN single point, with a search for lower electronic states, in the DFT code, 5 runs (140 atoms): 46 to 87 s each on one H100.", "r²SCAN single point, with a search for lower electronic states, in the DFT code, 4 runs (140 atoms): 44 to 73 s each on one H200.", "PBEsol single point, with a search for lower electronic states, in the DFT code, 2 runs (140 atoms): 23 to 37 s each on one H100.", "PBEsol single point, with a search for lower electronic states, in the DFT code, 3 runs (140 atoms): 20 to 44 s each on one H200.", "RPBE single point, with a search for lower electronic states, in the DFT code, 5 runs (140 atoms): 25 to 56 s each on one H200.", "r²SCAN relaxation (140 atoms): 17 s on one H100.", "r²SCAN relaxation, 5 runs (140 atoms): 16 to 23 s each on one H200."]}